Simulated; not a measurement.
{"formula": "Ga7S10", "space_group": "R32", "property": "lattice thermal conductivity", "of": {"temperature_K": 300}, "method": {"name": "the phonons' Boltzmann equation with three-phonon, four-phonon and isotope scattering, and wave-like tunnelling between branches, on forces from r²SCAN", "program": "The DFT code, phono3py 4.13 and FourPhonon 1.3, with our own scripts for the force constants", "known_error": "In our test of r²SCAN near 300 K on 44 crystals that are bonded in three dimensions, it lay typically 13% above single crystals' measured values and 50% above polycrystals', and one in ten was off by a factor of 2."}, "notes": ["The conductivity is a mean over directions, for the perfect lattice as it is at 0 K, whether or not that survives to this temperature.", "The force constants were fitted to the forces in 48 randomly displaced supercells, with Born charges found by perturbation theory with r²SCAN.", "The strongest bonds set the cubic forces' share, which says little of a loosely held atom.", "The carriers' medians are weighted by the heat that each mode carries, and that of the free path needn't be the product of the other two. These medians follow whichever modes still carry the heat, so more scattering can raise them.", "Branches are counted from the lowest at each wavevector.", "The phonons' mesh has 225 wavevectors, and a listed mode's share of the heat is that of all its equivalent wavevectors together. The modes nearest Γ also stand for the longer waves that the mesh misses, so their shares, and those of the lowest frequencies, depend on the mesh.", "Tunnelling between branches is in the conductivity, and is left out of the shares of the heat and of the medians.", "An element's sites are numbered in the order in which the structure lists them.", "Wavevectors q are in the reciprocal axes of the conventional cell.", "The remaining notes are on the crystal's structure and ground state.", "The gap in r²SCAN is typically 20 to 30% too narrow, by our tests."], "structure": {"cell": {"a": 12.852, "c": 16.15}, "sites": [["Ga", "6c", 0, 0, 0.0759], ["Ga", "18f", 0.0073, 0.4177, 0.7498], ["Ga", "18f", 0.0781, 0.1937, 0.2732], ["S", "6c", 0, 0, 0.3257], ["S", "9d", 0.5796, 0, 0], ["S", "9e", 0.1835, 0, 0.5], ["S", "18f", 0.0322, 0.4632, 0.3889], ["S", "18f", 0.0638, 0.8754, 0.1338]], "relaxed_in": "r²SCAN", "starting_structure": "a guess, made by putting other elements into another crystal's structure, and relaxing or resizing it with learned potentials"}, "values": {"conductivity_W_per_m_K": 5.0, "conductivity_by_axis_W_per_m_K": {"a": 4.1, "b": 4.1, "c": 6.8}, "isotopically_pure_conductivity_W_per_m_K": 5.1, "conductivity_in_100_nm_grains_W_per_m_K": 2.1, "conductivity_by_axis_within_one_100_nm_grain_W_per_m_K": {"a": 1.5, "b": 1.5, "c": 3.2}, "frequency_below_which_heat_is_carried_in_100_nm_grains_cm-1": {"50%": 41, "90%": 94}, "percent_of_heat_by_the_lowest_three_branches_in_100_nm_grains": 66, "lattice_thermal_diffusivity_mm2_per_s": 3.1, "isochoric_heat_capacity_MJ_per_m3_K": 1.63, "heat_carriers": {"median_free_path_nm": 180, "median_speed_km_per_s": 2.3, "median_lifetime_ps": 62, "percent_of_heat_capacity_that_carries_half_the_heat": 0.32}, "frequency_below_which_heat_is_carried_cm-1": {"50%": 32, "90%": 64}, "percent_of_heat_by_frequency_cm-1": {"0 to 20": 16, "20 to 30": 29, "30 to 40": 27, "40 to 50": 9, "50 to 60": 5, "60 to 70": 4, "70 to 80": 2, "80 to 90": 2, "over 90": 4}, "percent_of_heat_by_branch": {"1": 28, "2": 30, "3": 27, "4": 3, "5": 2, "6": 1, "7 to 102": 9}, "modes_that_carry_the_most_heat": [{"branch": 3, "at": "q = (1/5, 0, 0)", "equivalent_wavevectors": 6, "frequency_cm-1": 22, "speed_km_per_s": 3.6, "lifetime_ps": 130, "percent_of_heat": 8.1}, {"branch": 2, "at": "q = (1/5, 0, 0)", "equivalent_wavevectors": 6, "frequency_cm-1": 15, "speed_km_per_s": 2.4, "lifetime_ps": 230, "percent_of_heat": 6.2}, {"branch": 1, "at": "q = (1/5, 0, 0)", "equivalent_wavevectors": 6, "frequency_cm-1": 14, "speed_km_per_s": 2.4, "lifetime_ps": 220, "percent_of_heat": 6.0}, {"branch": 3, "at": "q = (1/5, 0, 1/3)", "equivalent_wavevectors": 6, "frequency_cm-1": 37, "speed_km_per_s": 3.8, "lifetime_ps": 55, "percent_of_heat": 3.8}, {"branch": 3, "at": "q = (0, 0, 1/3)", "equivalent_wavevectors": 2, "frequency_cm-1": 32, "speed_km_per_s": 4.5, "lifetime_ps": 85, "percent_of_heat": 3.8}, {"branch": 3, "at": "q = (0, 1/5, 1/3)", "equivalent_wavevectors": 6, "frequency_cm-1": 37, "speed_km_per_s": 3.7, "lifetime_ps": 53, "percent_of_heat": 3.5}, {"branch": 1, "at": "q = (0, 1/5, 1/3)", "equivalent_wavevectors": 6, "frequency_cm-1": 21, "speed_km_per_s": 2.3, "lifetime_ps": 140, "percent_of_heat": 3.5}, {"branch": 2, "at": "q = (0, 1/5, 1/3)", "equivalent_wavevectors": 6, "frequency_cm-1": 24, "speed_km_per_s": 2.5, "lifetime_ps": 100, "percent_of_heat": 3.2}], "heat_capacity_weighted_anharmonic_linewidth_percent_of_frequency": 0.9, "cubic_forces_at_classical_thermal_displacements_percent_of_harmonic": 17, "four_phonon_percent_of_heat_carrying_phonons_scattering": 7, "tunnelling_percent_of_conductivity": 3}, "ground_state": {"method": "r²SCAN", "program": "dft", "energy_above_hull_meV_per_atom": 5, "magnetic_order": "none"}, "notes_on_the_results": {"notes": ["The conductivity would be 9% higher without four-phonon scattering, and unchanged in the relaxation-time approximation.", "Our own correction for the longest sound waves, which phono3py's mesh samples poorly, gives 19% of the conductivity.", "The grains' walls are taken to scatter every phonon. The conductivity in grains includes 0.17 W/(m K) of tunnelling, which was calculated again with the walls' scattering added to the modes' widths. The values by axis within one grain include tunnelling.", "Tunnelling isn't calculated again for the mean values without four-phonon scattering and with one isotope of each element, but is held at 0.16 W/(m K).", "By the fitted force constants, the lowest optical mode at Γ is 61 cm⁻¹, with 62% of its kinetic energy on Ga (41% on Ga3 and 21% on Ga2) and 38% on S (14% on S4); and the lowest mode of the waves that double the cell, at q = (0, 1/2, 1), is 40 cm⁻¹, with 55% of its kinetic energy on Ga (25% on Ga2 and 22% on Ga3) and 45% on S (13% on S2 and 11% on S4). Under 40 cm⁻¹ the fit can be off by tens of cm⁻¹, and can hide a weak instability. A mode can be low because its atoms are heavy, so these shares needn't show which atom is held most loosely.", "A separate calculation of its harmonic spectrum, by frozen waves, found no imaginary mode at its own wavevectors."]}, "run_times": {"this_property": ["Drawing of randomly displaced supercells: 3 s on 4 vCPUs (Intel Xeon).", "r²SCAN single point, 52 runs: from 13 s (136 atoms, 2 k-points) to 1.7 min (170 atoms, 2×2×2 k-mesh) on 16 vCPUs (AMD EPYC), summing to 25 min.", "r²SCAN DFPT permittivity and Born charges with their ground state (34 atoms, 3×3×3 k-mesh, further k-points of its own for the field's response): 81 s on 16 vCPUs (AMD EPYC).", "phono3py and FourPhonon, phonon Boltzmann transport with three-phonon scattering and randomly sampled four-phonon processes, after a fit of force constants to given forces (34 atoms, 225 three-phonon q-points): 7.3 min on 16 vCPUs (AMD EPYC).", "Together these used 9.0 vCPU-hours."]}}